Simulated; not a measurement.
{"material": "I4₁md NbP(001) on C2/m MgMoO₄(110)", "family": "metals on semiconductors and insulators", "design": {"substrate": "MgMoO4", "film": "NbP", "fit": 1}, "method": "One abrupt interface between two stoichiometric slabs in vacuum, at 0 K, with the film strained to the substrate. The bulk runs that line the slabs up are on that build too, but HSE06's edges are from an earlier one, and keep the places that they have there against the middle of r²SCAN+rVV10's gap. Indices are on the axes of each space group's standard setting. Each crystal was relaxed beforehand in r²SCAN+rVV10 in VASP. The learned potential PET-MAD ranked its faces and endings, and with D3 chose the arrangement, and but for magnetic metals and some other magnets set the film's thinning and inner displacements and each slab's far face, which DFT holds as they are. On earlier builds of our DFT code (PAW, 480 eV, dipole correction), r²SCAN+rVV10 first relaxed up to 6 Å on each side of the interface, and the same atoms of each slab alone, for up to three pairs of endings. The reported pair is the one that then had the highest work of separation less the cost of its two cuts, which is the potential's less what the bare slabs gain in DFT. The (001) of NbP is cut with its metal outermost. Wherever its bare slab's outer plane isn't yet wholly of P, the method starts that slab again with its outer bilayer slid and turned over, so that each Nb lies over an atom of P in the next bilayer, and each P over one of Nb. The film is then joined to the substrate again. PET-MAD, with D3, tries 48 placings of the two relaxed slabs as rigid bodies, and r²SCAN+rVV10 relaxes the best. That cell ends 0.12 J/m² above the first, so the first is reported. In the reported joined cell, NbP's outer plane is still wholly of Nb. The other bare slab is the search's own, and may not be its lowest. Band edges are those of the unstrained bulk crystals in HSE06, plus any spin–orbit shift, lined up by the atoms' potentials in each slab's middle, and followed to the interface along any field there. The spin–orbit shifts of MgMoO₄ are from r²SCAN in VASP.", "check_against_measurements": {"summary": "The barriers were compared with published measurements on 249 pairs, whatever face was measured and with a pair's two barriers related by its measured gap, and were 0.45 eV off for electrons and 0.53 for holes (root mean square), with the largest misses on wide gaps. Their differences between two substrates under one metal beat predicting none, though for electrons only narrowly without the gaps of over 5 eV, but those between two metals on one substrate didn't: they were 0.44 eV off against 0.38, though 70% of those measured at 0.2 eV or more had the right sign. The works were compared with those of 62 pairs, mostly from liquid drops on ceramics or glass and then raised by 28% (the median by which the solid metals' calculated surface energies exceed their liquids' measured surface tensions), and were 0.76 J/m² too high on average, most of all on nitrides, SiC and diamond, and their differences were worse than predicting none (1.04 against 0.54 J/m²). The dipole is unchecked. Where two metals' barriers were calculated to differ by 0.65 eV or more, the measured difference was typically a third of that, so a ranking of metals is the calculation's, and may not hold in real contacts. The 25 electron barriers that were calculated at 0.6 eV or less, with 1.5 eV or more for holes, were 0.5 eV too low on average. About a fifth of the library was added after this comparison: most of its magnets, ordered alloys and semimetals, every crystal of over 24 atoms, and those with Pr, Nd or a noble gas. Eleven electron barriers with those metals, seven of them Cr's, were then 0.77 eV off, or 0.43 without Cr on BN, which was 2.2 eV too low. Three more were stopped unfinished.", "properties": {"electron barrier": {"bar": "missed, with an error in a change of substrate of 0.63 eV, against a bar of 0.40 and 1.31 for predicting no change", "least_change_taken_as_resolved": "0.65 eV"}, "hole barrier": {"bar": "missed, with an error in a change of substrate of 0.80 eV, against a bar of 0.40 and 1.71 for predicting no change", "least_change_taken_as_resolved": "0.8 eV"}}, "failed": {"a barrier's change between two metals on one substrate": "an error of 0.44 eV, against a bar of 0.40 and 0.38 for predicting no change", "work of separation": "an error in a change of 1.04 J/m², against a bar of 0.45 and 0.54 for predicting no change"}}, "known_limit": "Against measurements of liquid metals on crystals with a gap, this method's works of separation did worse than predicting no change. They are those of ideal, clean faces, and can be many times the measured ones, above all on diamond, SiC and nitrides.", "warnings": ["Nothing tests how far the two crystals would react in time, or whether this interface could be grown. Other faces, endings or oxygen contents can give very different values."], "caution": "Some of these results are doubtful; see the notes after them.", "substrate": {"formula": "MgMoO4", "space_group": "C2/m", "lattice_lengths_A": [10.24, 9.211, 7.018], "face": "(110)", "cells_in_the_ending": 1, "outer_planes_before_relaxing": "O₂, Mg₂O₄ at 0.6 Å, Mo₂ at 1.0 Å, O₃ at 2.6 Å", "on_the_relaxed_bare_face": "each element's outermost atom lies at a depth of 0.0 Å for O, 0.5 Å for Mg and 0.8 Å for Mo", "hse06_gap_eV": 5.12, "r2scan_rvv10_gap_without_spin_orbit_coupling_eV": 4.03, "spin_orbit_coupling_included": true, "bare_ionisation_energy_eV": 7.94, "bare_electron_affinity_eV": 2.83}, "film": {"formula": "NbP", "space_group": "I4_1md", "lattice_lengths_A": [3.334, 3.334, 11.399], "face": "(001)", "cells_in_the_ending": 1, "outer_planes_before_relaxing": "Nb, P at 0.9 Å, Nb at 2.8 Å", "on_the_relaxed_bare_face": "each element's outermost atom lies at a depth of 0.0 Å for P and 0.8 Å for Nb", "note": "The lattice lengths are the unstrained crystal's, and the bare levels the strained film's.", "bare_work_function_eV": 4.61}, "fit": "8 cells of NbP(001) on 2 of MgMoO₄(110), with [100] along [1-10], in 94.3 Å² and 224 atoms; the film is strained by +4.2% and +1.7% in the plane and −2.5% along its normal", "values": {"electron_barrier_eV": null, "hole_barrier_eV": null, "work_of_separation_J_per_m2": 0.49, "shortest_distance_across_A": null, "interface_dipole_eV": null}, "standard_errors": {}, "definitions": {"electron_barrier_eV": "The substrate's conduction edge less the Fermi level.", "hole_barrier_eV": "The Fermi level less the substrate's valence edge.", "work_of_separation_J_per_m2": "The energy to part the interface into two relaxed slabs, with the film still strained.", "shortest_distance_across_A": "The shortest distance between an atom of the substrate and one of the film.", "interface_dipole_eV": "How far joining raises the film's levels against the substrate's, from where a common vacuum level puts them."}, "search": ["the learned potential PET-MAD, with D3's dispersion, relaxed 32 placings, and has a work of separation of 1.69 J/m² for this one, against its own bare slabs", "MgMoO₄ ends, before relaxing and in one cell of its face, in O₂, Mg₂O₄ at 0.6 Å, Mo₂ at 1.0 Å, O₃ at 2.6 Å", "NbP ends, before relaxing and in one cell of its face, in Nb, P at 0.9 Å, Nb at 2.8 Å"], "other_endings": [], "bonding": null, "structure": {"cell_A": [[6.887, 0.0, 0.0], [3.117, 13.686, 0.0], [0.0, 0.0, 46.08]], "symbols": "O O Mg O O Mg O O Mo Mo O O O O Mo Mo O O Mg O O Mg O O O O Mg O O Mg O O Mo Mo O O O O Mo Mo O O Mg O O Mg O O O O Mg O O Mg O O Mo Mo O O O O Mo Mo O O Mg O O Mg O O O O Mg O O Mg O O Mo Mo O O O O Mo Mo O O Mg O O Mg O O O O Mg O O Mg O O Mo Mo O O O O Mo Mo O O Mg O O Mg O O O O Mg O O Mg O O Mo Mo O O O O Mo Mo O O Mg O O Mg O O P Nb P Nb P Nb P Nb P Nb P Nb P Nb P Nb P Nb P Nb P Nb P Nb P Nb P Nb P Nb P Nb P Nb P Nb P Nb P Nb P Nb P Nb P Nb P Nb P Nb P Nb P Nb P Nb P Nb P Nb P Nb P Nb P Nb P Nb P Nb P Nb P Nb P Nb P Nb P Nb", "substrate_atoms": 144, "positions_from_the_learned_potential_A": [[5.51, 4.83, 7.04], [7.19, 2.54, 7.29], [5.14, 2.88, 7.5], [5.16, 0.81, 7.27], [1.42, 5.37, 7.47], [0.32, 0.49, 7.66], [3.13, 3.11, 7.47], [2.33, 0.21, 7.53], [5.49, 6.41, 7.82], [1.56, 3.68, 7.97], [5.0, 3.07, 9.47], [5.79, 6.16, 9.53], [0.62, 0.65, 9.62], [1.35, 3.63, 9.7], [4.76, 2.99, 11.18], [0.88, 0.25, 11.29], [4.0, 6.38, 11.54], [3.18, 3.53, 11.65], [6.02, 6.2, 11.56], [4.91, 1.32, 11.67], [8.08, 5.84, 11.65], [1.2, 3.79, 11.73], [5.99, 4.11, 11.99], [0.89, 1.81, 12.19], [6.2, 6.26, 13.67], [1.11, 3.97, 13.87], [5.89, 4.29, 14.12], [5.9, 2.24, 14.23], [2.18, 6.76, 14.27], [1.08, 1.88, 14.27], [3.9, 4.51, 14.33], [3.11, 1.67, 14.35], [4.68, 0.96, 14.6], [2.31, 5.07, 14.74], [5.86, 4.52, 16.12], [4.94, 0.56, 16.27], [1.33, 2.08, 16.29], [1.97, 4.96, 16.44], [5.52, 4.41, 17.82], [1.59, 1.67, 17.96], [3.16, 0.96, 18.21], [3.92, 4.96, 18.23], [5.19, 0.75, 18.29], [5.64, 2.72, 18.29], [0.36, 0.39, 18.33], [1.93, 5.19, 18.44], [6.71, 5.51, 18.69], [1.62, 3.22, 18.89], [5.37, 0.82, 20.37], [1.84, 5.37, 20.57], [6.64, 5.68, 20.71], [6.61, 3.62, 20.87], [1.37, 1.3, 21.04], [1.78, 3.27, 21.02], [4.66, 5.98, 20.98], [3.79, 3.07, 21.28], [5.4, 2.37, 21.29], [3.05, 6.48, 21.37], [6.68, 5.69, 22.73], [5.83, 1.99, 22.94], [1.74, 3.09, 23.54], [2.71, 6.2, 23.05], [5.91, 5.88, 24.26], [3.06, 2.82, 24.81], [4.31, 1.4, 24.96], [4.91, 7.42, 24.23], [7.03, 2.33, 24.5], [6.42, 4.22, 25.22], [1.79, 1.38, 25.52], [2.24, 6.16, 24.93], [6.58, 0.22, 25.27], [3.61, 4.65, 25.11], [7.07, 11.67, 7.04], [8.74, 9.39, 7.29], [6.7, 9.73, 7.5], [6.72, 7.65, 7.27], [2.98, 12.21, 7.47], [1.88, 7.33, 7.66], [4.69, 9.95, 7.47], [3.89, 7.06, 7.53], [7.05, 13.25, 7.82], [3.12, 10.52, 7.97], [6.56, 9.91, 9.47], [7.34, 13.0, 9.53], [2.18, 7.5, 9.62], [2.91, 10.47, 9.7], [6.32, 9.84, 11.18], [2.44, 7.1, 11.29], [5.56, 13.22, 11.54], [4.74, 10.38, 11.65], [7.58, 13.04, 11.56], [6.47, 8.16, 11.67], [9.64, 12.69, 11.65], [2.76, 10.63, 11.73], [7.54, 10.95, 11.99], [2.45, 8.66, 12.19], [7.76, 13.11, 13.67], [2.67, 10.81, 13.87], [7.45, 11.13, 14.12], [7.46, 9.08, 14.23], [3.74, 13.6, 14.27], [2.64, 8.73, 14.27], [5.46, 11.36, 14.33], [4.67, 8.52, 14.35], [6.24, 7.81, 14.6], [3.87, 11.91, 14.74], [7.42, 11.37, 16.12], [6.5, 7.4, 16.27], [2.89, 8.92, 16.29], [3.52, 11.8, 16.44], [7.07, 11.25, 17.82], [3.14, 8.51, 17.96], [4.72, 7.8, 18.21], [5.48, 11.81, 18.23], [6.74, 7.6, 18.29], [7.2, 9.56, 18.29], [1.92, 7.24, 18.33], [3.49, 12.03, 18.44], [8.27, 12.35, 18.69], [3.18, 10.06, 18.89], [6.93, 7.67, 20.37], [3.4, 12.22, 20.57], [8.23, 12.53, 20.82], [8.17, 10.5, 20.98], [2.86, 8.19, 21.02], [3.33, 10.11, 20.97], [6.26, 12.8, 20.8], [5.34, 9.92, 21.2], [6.94, 9.21, 21.29], [4.7, 13.28, 21.34], [8.16, 12.78, 22.93], [7.26, 8.81, 22.96], [3.31, 9.8, 23.61], [4.63, 13.02, 23.06], [8.07, 13.14, 24.61], [4.35, 9.19, 24.97], [6.42, 9.38, 25.55], [6.43, 12.83, 25.6], [8.3, 9.48, 24.53], [8.48, 11.32, 25.49], [2.66, 8.03, 25.29], [4.59, 13.04, 24.99], [7.21, 6.75, 25.28], [4.58, 11.12, 25.6], [8.28, 12.86, 39.04], [6.84, 0.89, 38.22], [8.32, 11.15, 36.3], [3.11, 12.87, 35.38], [6.59, 11.16, 33.51], [8.27, 12.87, 32.61], [6.55, 12.87, 30.75], [5.09, 0.89, 29.84], [8.24, 12.88, 27.97], [6.82, 0.95, 27.2], [4.83, 12.86, 39.04], [3.4, 0.89, 38.22], [4.87, 11.15, 36.3], [6.55, 12.87, 35.38], [3.14, 11.16, 33.51], [4.82, 12.87, 32.61], [3.08, 12.86, 30.75], [1.66, 0.87, 29.87], [4.76, 12.87, 27.99], [3.32, 0.94, 26.97], [1.64, 2.6, 39.04], [3.32, 4.31, 38.22], [1.67, 0.89, 36.3], [3.36, 2.6, 35.38], [6.83, 0.89, 33.51], [1.62, 2.6, 32.61], [6.78, 2.6, 30.74], [1.58, 4.33, 29.86], [1.62, 2.6, 28.08], [3.27, 4.21, 27.15], [5.08, 2.6, 39.04], [6.76, 4.31, 38.22], [5.12, 0.89, 36.3], [6.8, 2.6, 35.38], [3.39, 0.89, 33.51], [5.07, 2.6, 32.61], [3.34, 2.61, 30.75], [5.03, 4.3, 29.81], [5.02, 2.55, 27.95], [6.73, 4.17, 27.21], [1.55, 6.02, 39.04], [3.24, 7.73, 38.22], [1.59, 4.31, 36.3], [3.27, 6.02, 35.38], [6.75, 4.31, 33.51], [1.54, 6.02, 32.61], [6.71, 6.01, 30.73], [8.38, 7.73, 29.82], [1.51, 6.01, 27.88], [3.23, 7.9, 27.25], [5.0, 6.02, 39.04], [6.68, 7.73, 38.22], [5.04, 4.31, 36.3], [6.72, 6.02, 35.38], [3.31, 4.31, 33.51], [4.99, 6.02, 32.61], [3.27, 6.03, 30.72], [4.98, 7.72, 29.85], [4.99, 6.05, 27.87], [6.64, 7.84, 27.08], [8.36, 9.44, 39.04], [3.15, 11.15, 38.22], [8.4, 7.73, 36.3], [3.19, 9.44, 35.38], [6.67, 7.74, 33.51], [8.35, 9.45, 32.61], [6.63, 9.45, 30.76], [8.29, 11.16, 29.85], [8.29, 9.46, 28.01], [3.12, 11.04, 27.06], [4.92, 9.44, 39.04], [6.6, 11.15, 38.22], [4.95, 7.73, 36.3], [6.64, 9.44, 35.38], [3.23, 7.74, 33.51], [4.9, 9.45, 32.61], [3.18, 9.44, 30.74], [4.86, 11.18, 29.87], [4.93, 9.48, 28.09], [6.52, 11.11, 26.88]], "relaxed_positions_A": [[5.51, 4.83, 7.04], [7.19, 2.54, 7.29], [5.14, 2.88, 7.5], [5.16, 0.81, 7.27], [1.42, 5.37, 7.47], [0.32, 0.49, 7.66], [3.13, 3.11, 7.47], [2.33, 0.21, 7.53], [5.49, 6.41, 7.82], [1.56, 3.68, 7.97], [5.0, 3.07, 9.47], [5.79, 6.16, 9.53], [0.62, 0.65, 9.62], [1.35, 3.63, 9.7], [4.76, 2.99, 11.18], [0.88, 0.25, 11.29], [4.0, 6.38, 11.54], [3.18, 3.53, 11.65], [6.02, 6.2, 11.56], [4.91, 1.32, 11.67], [8.08, 5.84, 11.65], [1.2, 3.79, 11.73], [5.99, 4.11, 11.99], [0.89, 1.81, 12.19], [6.2, 6.26, 13.67], [1.11, 3.97, 13.87], [5.89, 4.29, 14.12], [5.9, 2.24, 14.23], [2.18, 6.76, 14.27], [1.08, 1.88, 14.27], [3.9, 4.51, 14.33], [3.11, 1.67, 14.35], [4.68, 0.96, 14.6], [2.31, 5.07, 14.74], [5.86, 4.52, 16.12], [4.94, 0.56, 16.27], [1.33, 2.08, 16.29], [1.97, 4.96, 16.44], [5.52, 4.41, 17.82], [1.59, 1.67, 17.96], [3.16, 0.96, 18.21], [3.92, 4.96, 18.23], [5.19, 0.75, 18.29], [5.64, 2.72, 18.29], [0.36, 0.39, 18.33], [1.93, 5.19, 18.44], [6.71, 5.51, 18.69], [1.62, 3.22, 18.89], [5.37, 0.82, 20.37], [1.84, 5.37, 20.57], [6.63, 5.68, 20.82], [6.66, 3.63, 20.85], [1.38, 1.32, 21.03], [1.83, 3.3, 21.21], [4.66, 6.0, 20.9], [3.85, 3.1, 21.25], [5.45, 2.38, 21.25], [3.05, 6.52, 21.31], [6.42, 5.56, 22.84], [5.89, 1.96, 22.88], [1.89, 3.34, 23.36], [2.7, 6.31, 22.98], [5.61, 5.69, 24.38], [3.23, 2.95, 24.67], [4.39, 1.51, 24.9], [4.95, 7.51, 24.22], [7.22, 2.42, 24.27], [6.33, 3.94, 25.1], [1.9, 1.55, 25.26], [2.05, 6.16, 24.8], [6.63, 0.37, 25.19], [3.81, 4.93, 24.9], [7.07, 11.67, 7.04], [8.74, 9.39, 7.29], [6.7, 9.73, 7.5], [6.72, 7.65, 7.27], [2.98, 12.21, 7.47], [1.88, 7.33, 7.66], [4.69, 9.95, 7.47], [3.89, 7.06, 7.53], [7.05, 13.25, 7.82], [3.12, 10.52, 7.97], [6.56, 9.91, 9.47], [7.34, 13.0, 9.53], [2.18, 7.5, 9.62], [2.91, 10.47, 9.7], [6.32, 9.84, 11.18], [2.44, 7.1, 11.29], [5.56, 13.22, 11.54], [4.74, 10.38, 11.65], [7.58, 13.04, 11.56], [6.47, 8.16, 11.67], [9.64, 12.69, 11.65], [2.76, 10.63, 11.73], [7.54, 10.95, 11.99], [2.45, 8.66, 12.19], [7.76, 13.11, 13.67], [2.67, 10.81, 13.87], [7.45, 11.13, 14.12], [7.46, 9.08, 14.23], [3.74, 13.6, 14.27], [2.64, 8.73, 14.27], [5.46, 11.36, 14.33], [4.67, 8.52, 14.35], [6.24, 7.81, 14.6], [3.87, 11.91, 14.74], [7.42, 11.37, 16.12], [6.5, 7.4, 16.27], [2.89, 8.92, 16.29], [3.52, 11.8, 16.44], [7.07, 11.25, 17.82], [3.14, 8.51, 17.96], [4.72, 7.8, 18.21], [5.48, 11.81, 18.23], [6.74, 7.6, 18.29], [7.2, 9.56, 18.29], [1.92, 7.24, 18.33], [3.49, 12.03, 18.44], [8.27, 12.35, 18.69], [3.18, 10.06, 18.89], [6.93, 7.67, 20.37], [3.4, 12.22, 20.57], [8.23, 12.53, 20.82], [8.16, 10.5, 21.02], [2.85, 8.22, 20.92], [3.33, 10.1, 21.35], [6.26, 12.79, 20.72], [5.35, 9.91, 21.29], [6.95, 9.2, 21.33], [4.71, 13.28, 21.3], [8.18, 12.82, 22.85], [7.3, 8.75, 22.97], [3.26, 9.87, 23.49], [4.68, 13.0, 23.02], [8.1, 13.26, 24.53], [4.38, 9.17, 24.85], [6.44, 9.41, 25.51], [6.46, 12.98, 25.56], [8.33, 9.58, 24.51], [8.43, 11.43, 25.47], [2.6, 8.02, 25.13], [4.63, 13.16, 24.92], [7.02, 6.35, 25.51], [4.59, 11.2, 25.54], [8.24, 13.06, 39.02], [6.81, 1.09, 38.2], [8.28, 11.36, 36.27], [3.08, 13.07, 35.35], [6.55, 11.36, 33.49], [8.23, 13.07, 32.59], [6.5, 13.09, 30.71], [5.07, 1.1, 29.78], [8.21, 13.07, 27.93], [6.76, 1.07, 27.1], [4.8, 13.06, 39.02], [3.36, 1.09, 38.2], [4.84, 11.36, 36.27], [6.52, 13.07, 35.35], [3.11, 11.36, 33.49], [4.79, 13.07, 32.59], [3.06, 13.08, 30.71], [1.62, 1.1, 29.78], [4.73, 13.09, 27.92], [3.35, 1.08, 26.87], [1.6, 2.8, 39.02], [3.28, 4.51, 38.2], [1.64, 1.09, 36.27], [3.32, 2.8, 35.35], [6.8, 1.09, 33.49], [1.59, 2.8, 32.59], [6.75, 2.81, 30.7], [1.56, 4.51, 29.78], [1.55, 2.85, 27.89], [3.32, 4.42, 26.97], [5.04, 2.8, 39.02], [6.73, 4.51, 38.2], [5.08, 1.09, 36.27], [6.76, 2.8, 35.35], [3.35, 1.09, 33.49], [5.03, 2.8, 32.59], [3.31, 2.81, 30.69], [4.99, 4.51, 29.76], [5.03, 2.8, 27.86], [6.73, 4.64, 26.99], [1.52, 6.22, 39.02], [3.2, 7.93, 38.2], [1.56, 4.51, 36.27], [3.24, 6.22, 35.35], [6.72, 4.51, 33.49], [1.51, 6.22, 32.59], [6.68, 6.2, 30.7], [8.36, 7.93, 29.83], [1.61, 6.23, 27.9], [3.13, 8.14, 27.08], [4.96, 6.22, 39.02], [6.64, 7.93, 38.2], [5.0, 4.51, 36.27], [6.68, 6.22, 35.35], [3.27, 4.51, 33.49], [4.95, 6.22, 32.59], [3.24, 6.21, 30.71], [4.93, 7.92, 29.83], [4.93, 6.27, 27.87], [6.65, 7.94, 27.05], [8.32, 9.64, 39.02], [3.12, 11.35, 38.2], [8.36, 7.93, 36.27], [3.16, 9.65, 35.35], [6.63, 7.94, 33.49], [8.31, 9.65, 32.59], [6.6, 9.64, 30.73], [8.25, 11.37, 29.81], [8.25, 9.63, 27.98], [3.1, 11.22, 26.98], [4.88, 9.64, 39.02], [6.56, 11.35, 38.2], [4.92, 7.93, 36.27], [6.6, 9.65, 35.35], [3.19, 7.94, 33.49], [4.87, 9.65, 32.59], [3.15, 9.65, 30.72], [4.83, 11.38, 29.81], [4.92, 9.63, 28.03], [6.49, 11.24, 26.83]], "largest_force_eV_per_A": 0.052}, "notes_on_the_results": {"warnings": ["The joined cell has rearranged, moving an atom of O in MgMoO₄ by 1.6 Å, and another search could end elsewhere.", "Alone, the slab of NbP has rearranged, moving an atom of Nb by 2.0 Å. Its bare levels are that slab's, and the work is measured against it.", "The new slab is one more start, and not a search of the face's reconstructions, and the second joined cell is one more placing. A lower joined cell would have a higher work, and could have another line-up and dipole. The comparison with measurements had each search's own bare slabs and joined cell, so it doesn't test a work that is found this way.", "The two joined cells are within 0.15 J/m² of each other, so either may form."], "why_null": "Values of electron_barrier_eV, hole_barrier_eV, shortest_distance_across_A, interface_dipole_eV and bonding that aren't known to be sound are left out."}, "run_times": ["structure search with the learned potential PET-MAD and D3 (224 atoms): 582 s on 16 vCPUs (AMD EPYC).", "r²SCAN+rVV10 potentials and edges of a bulk crystal in our DFT code (24 atoms): 17 s on 16 vCPUs (Intel Xeon).", "HSE06 band edges of a bulk crystal in our DFT code (24 atoms): 19 s on 60 vCPUs (AMD EPYC).", "r²SCAN+rVV10 relaxation of a slab in our DFT code, 4 runs (80 to 224 atoms): 87 to 3,951 s each on 16 vCPUs (AMD EPYC, Intel Xeon).", "r²SCAN+rVV10 single point of a slab in our DFT code (224 atoms): 166 s on 60 vCPUs (AMD EPYC).", "r²SCAN+rVV10 single point of a slab in our DFT code, 2 runs (80 to 144 atoms): 51 to 194 s each on 16 vCPUs (AMD EPYC, Intel Xeon).", "r²SCAN+rVV10 single point of a slab in our DFT code, 2 runs (224 atoms): 248 to 282 s each on 32 vCPUs (Intel Xeon).", "r²SCAN+rVV10 single point of a slab in our DFT code, 3 runs (80 to 144 atoms): 106 to 153 s each on 16 vCPUs (AMD EPYC, Intel Xeon).", "potentials and band edges of a bulk crystal in our DFT code, in r²SCAN+rVV10 (24 atoms): 9 s on 16 vCPUs (Intel Xeon).", "r²SCAN+rVV10 relaxation of a slab in our DFT code (80 atoms): 148 s on 16 vCPUs (AMD EPYC).", "search of a film's placings with the learned potential PET-MAD and D3 (224 atoms): 102 s on 16 vCPUs (Intel Xeon).", "r²SCAN+rVV10 relaxation of a slab in our DFT code (224 atoms): 227 s on 32 vCPUs (AMD EPYC).", "HSE06 band edges of MgMoO₄, at listed points and over the zone, in our DFT code (24 atoms): 24 s on 16 vCPUs (AMD EPYC)."]}